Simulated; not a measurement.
{"formula": "YFeSi2", "space_group": "P2_1/m", "property": "magnetic ordering temperature, exchange couplings and magnons", "method": {"name": "r²SCAN linear response, with a classical Monte Carlo", "program": "The DFT code and UppASD 6.0.2"}, "notes": ["These values belong to the calculated collinear order, which may well not be the real one, and another order would have others.", "The spins are turned slightly, with all the electrons free to relax, and the energy is mapped on E = −Σ J e·e over pairs of unit vectors, so a positive J favours parallel spins.", "The response is on a k-mesh of 378 points, with 172 empty bands and a smearing of 0.1 eV.", "The model leaves out anisotropy, which can hold a collinear order against a small gain.", "The Curie–Weiss temperature is much rougher than an ordering temperature, and can have the wrong sign where couplings compete.", "A coupling's neighbours are the number of such pairs that an atom of its first site has, on average.", "The remaining notes are on the crystal's structure and ground state.", "r²SCAN can give a metal moments that are too large, or that the real one lacks, and can choose the wrong order."], "caution": "Some of these results are doubtful; see the notes after them.", "structure": {"cell": {"a": 4.258, "b": 3.951, "c": 7.924, "beta": 103.4}, "sites": [["Y", "2e", 0.1045, 0.25, 0.207], ["Fe", "2e", 0.3849, 0.25, 0.6095], ["Si", "2e", 0.4562, 0.25, 0.9017], ["Si", "2e", 0.8291, 0.25, 0.506]], "relaxed_in": "r²SCAN", "starting_structure": "a guess, made by putting other elements into a known structure and scaling its cell"}, "values": {"neel_temperature_K": null, "mean_field_temperature_K": null, "curie_weiss_temperature_K": -168, "model_keeps_the_order": false, "magnon_bandwidth_meV": null, "mean_spins_with_what_they_induce_μB": {"Fe": 0.33}, "chief_couplings": [{"pair": "Fe–Fe", "distance_Å": 2.94, "neighbours": 2, "spins": "parallel", "J_meV": -4.86}, {"pair": "Fe–Fe", "distance_Å": 3.88, "neighbours": 2, "spins": "opposed", "J_meV": -7.58}, {"pair": "Fe–Fe", "distance_Å": 3.95, "neighbours": 2, "spins": "parallel", "J_meV": -3.94}, {"pair": "Fe–Fe", "distance_Å": 4.26, "neighbours": 2, "spins": "opposed", "J_meV": -2.66}, {"pair": "Fe–Fe", "distance_Å": 5.81, "neighbours": 4, "spins": "opposed", "J_meV": -1.21}, {"pair": "Fe–Fe", "distance_Å": 6.35, "neighbours": 2, "spins": "parallel", "J_meV": 1.55}]}, "ground_state": {"method": "r²SCAN", "program": "dft", "energy_above_hull_meV_per_atom": 0, "magnetic_order": "antiferromagnetic"}, "notes_on_the_results": {"notes": ["With all its spins parallel, the crystal lies 401 meV per spin above this order in r²SCAN, which is far more than in the model. So its spins don't follow the model, and none of these values can be relied on.", "In this calculation it is a metal.", "All of one atom's couplings add up to: Fe +10.4 meV. In such a sum each counts as positive where it favours this order. The model fades them out between 7 and 14 Å, and each sum is of the faded ones, though the chief couplings are given whole. In the model, parallel spins lie 27 meV per spin above this order, with the structure held.", "Cooled in UppASD, the model ends in a spiral or canted state, 2.1 meV per spin below this order. That gain is 28.9% of the cooled state's energy. In that state the Fe–Fe pairs at 2.94 Å that are parallel in this order have a mean cosine of −0.42, and the Fe–Fe pairs at 3.95 Å that are parallel in this order have a mean cosine of −0.35.", "In a classical Monte Carlo (UppASD) the cooled state orders at 18 K, against 56 K in mean field. Since that state isn't the collinear order that was calculated, neither of its temperatures is given as a value. Couplings from small turns may not hold so far from the calculated order, so they suggest only that turning some spins would lower it. Moments this small change their size as they turn, which the model leaves out, so the temperatures may be wrong by a factor of two or more.", "The remaining notes are on the crystal's structure and ground state.", "The crystal's relaxation began in space group Cmcm with 8 atoms in the primitive cell, and didn't keep that symmetry.", "Learned potentials relaxed some other structures of this formula and put them higher, and DFT didn't calculate them, so one may still be lower.", "Against the structure on which the magnetic orders were first compared, the lowest one's relaxation strains the crystal by up to 1.9% and shifts atoms by up to 0.34 Å."]}, "run_times": {"this_property": ["r²SCAN single point (16 atoms, 60 k-points, spin-polarised, light settings): 25 s on 4 vCPUs (Intel Xeon).", "r²SCAN single point with exchange couplings (16 atoms, 378 k-points, spin-polarised): 37 min on 16 vCPUs (AMD EPYC).", "UppASD, classical Heisenberg Monte Carlo temperature scan with the model's ground state (4 spins and 340 couplings per cell, supercells of some thousands of spins): 1.9 min on 16 vCPUs (AMD EPYC).", "Together these used 10 vCPU-hours."]}}